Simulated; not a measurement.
{"title": "Diffusion of N through Nb, as an interstitial", "series": ["Light impurities in Nb, between the sites", "N in elemental metals, between the sites"], "method": "Plane-wave PAW DFT in VASP 6.6.1, in a neutral periodic cell of the ideal crystal, of fixed size, with no spin–orbit coupling. The supercells have no spin, though PBEsol tested the guest's main structures for a moment. The learned potentials PET-OMat-S 1.0 and PET-MAD-S 1.6 proposed structures and shaped the optimiser's steps, and give none of the values. r²SCAN relaxed them with quicker settings: a coarse 2×2×2 k-mesh, a smearing of 0.2 eV, a cutoff of 400 eV, and softer PAW datasets, some with fewer semicore shells. Those also gave the guest's force constants, by central differences with the host held still. Its final energies are single points at 500 eV, with the recommended or harder datasets, on a 4×4×4 mesh in the coarse mesh's density (Harris's energy), extrapolated from a smearing of 0.1 eV to none. For those each structure was given any symmetry that it had within 0.1 Å, and stretched to those datasets' lattice, which was relaxed at 800 eV. r²SCAN+rVV10, PBEsol and RPBE gave single points at those structures on the coarse mesh, stretched to each one's own lattice (for r²SCAN+rVV10 only to first order, by the pressure), and take r²SCAN's correction for the mesh and its force constants. Each relaxed its own gases and elements.", "search": "Between them the potentials found 2 forms and tried 31 paths. r²SCAN's runs on those that could matter numbered 2 for single points, 1 for relaxations and 1 for searches for saddles. Each new saddle that converged was followed down to its ends. Twenty random cases were searched again, harder and from another seed but with the same potentials. They gave no path that was over 0.02 eV (1%) lower. The guest may push out a host atom that stays near, but the crystal has no other defect. In a real film, grain boundaries are often much faster than the lattice.", "definitions": "A migration barrier is the highest saddle of the lowest path found on which the guest can travel without end in those directions, over its lowest form. Directions are on the conventional cell's three axes. The diffusivity is a lone interstitial's, from harmonic transition-state theory for each hop found, summed over the crystal's network of them. It counts only the guest's own vibrations, and leaves out the host's, tunnelling, recrossing, expansion, melting and changes of phase. The theory fails where a barrier is under a few kT, and an error of 0.1 eV is 0.75 decades at 400 °C. The activation energy and D₀ are those of the tangent to ln D against 1/kT. The permeability is the interstitials' steady flux times a film's thickness, with 1 bar of each named gas on one side and no guest on the other. It assumes a dilute solution, surfaces in equilibrium with the gases, and that no compound of the guest forms, so under a reactive gas it's only a coefficient, to be scaled down to the guest's real activity. A relaxation volume is the defect's swelling of the crystal at a fixed shape: the rise in the cell's pressure times its volume, over the bulk modulus for an even scaling of the perfect crystal. A free crystal's can differ much where the crystal is anisotropic or its atoms shift under pressure, and a small one even in sign. The strain energy is roughly what the even swelling would release, and hasn't been taken off.", "known_errors": "The main method was set against measurements of B, C, N or O in metals, few of which are the metals of chips: 17 activation energies were off by 11% on average (0.16 eV, at worst 0.59, and 8 too high), and their changes between hosts by 43%, with the right sign in 26 of the 27 large ones; 14 diffusivities were off by 1.3 decades on average (at worst 2.8, and 2 too high). That missed our marks for the diffusivities. Any other quantity here is unchecked. In tests, a still finer mesh moved barriers by up to 0.04 eV (3%) in eight cases, harder datasets at 600 eV by up to 0.01 eV (1%) in six, and a self-consistent density by as much in five. The fine mesh's own correction can be 0.2 eV (about 10%), so the path that the coarse one chose may not be quite the lowest. The cell's size wasn't tested. Relaxation volumes come from the coarse mesh, and were up to 12% off for five interstitials, and probably about 20% for copper's vacancy, though one doubtful test gave 50%. A hop that seemed to lie well under the highest had only one single point, which can miss its top.", "host": {"name": "Nb", "structure": "body-centred cubic", "space_group": "Im-3m (229)", "r²SCAN lattice constants, Å": [3.302, 3.302, 3.302], "r²SCAN bulk modulus, under a uniform stretch with no relaxation, GPa": 174, "supercell": "108 sites, about 14 Å or more from their images"}, "traps": "In r²SCAN, a vacancy binds this guest by 0.29 eV. Such traps lower the effective diffusivity, but not the steady permeation by interstitials.", "values": {"migration barrier in all three dimensions, eV": {"static": {"r²SCAN": 1.46, "r²SCAN+rVV10": 1.49, "PBEsol": 1.5, "RPBE": 1.33}, "with zero-point energies": {"r²SCAN": 1.43, "r²SCAN+rVV10": 1.46, "PBEsol": 1.47, "RPBE": 1.3}}, "agreement": "r²SCAN, r²SCAN+rVV10, PBEsol and RPBE put the lowest static barrier from 1.33 to 1.50 eV, a spread of 12% of r²SCAN's value.", "diffusivity": {"log₁₀ D, with D in m²/s": {"100 °C": {"r²SCAN": -26.2, "r²SCAN+rVV10": -26.6, "PBEsol": -26.7, "RPBE": -24.5}, "400 °C": {"r²SCAN": -17.5, "r²SCAN+rVV10": -17.7, "PBEsol": -17.8, "RPBE": -16.5}, "800 °C": {"r²SCAN": -13.4, "r²SCAN+rVV10": -13.6, "PBEsol": -13.6, "RPBE": -12.8}}, "activation energy at 400 °C, eV": {"r²SCAN": 1.45, "r²SCAN+rVV10": 1.48, "PBEsol": 1.49, "RPBE": 1.33}, "log₁₀ D₀ at 400 °C, with D₀ in m²/s": {"r²SCAN": -6.6, "r²SCAN+rVV10": -6.6, "PBEsol": -6.6, "RPBE": -6.6}}, "log₁₀ of the permeability, in atoms m⁻¹ s⁻¹": {"under N₂": {"100 °C": {"r²SCAN": 37.1, "r²SCAN+rVV10": 38.3, "PBEsol": 35.3, "RPBE": 28.5}, "400 °C": {"r²SCAN": 28.6, "r²SCAN+rVV10": 29.3, "PBEsol": 27.6, "RPBE": 23.9}, "800 °C": {"r²SCAN": 24.8, "r²SCAN+rVV10": 25.2, "PBEsol": 24.2, "RPBE": 21.8}}, "under NH₃ and H₂": {"100 °C": {"r²SCAN": 33.8, "r²SCAN+rVV10": 35.0, "PBEsol": 28.7, "RPBE": 27.4}, "400 °C": {"r²SCAN": 29.4, "r²SCAN+rVV10": 30.0, "PBEsol": 26.6, "RPBE": 25.8}, "800 °C": {"r²SCAN": 27.5, "r²SCAN+rVV10": 28.0, "PBEsol": 25.8, "RPBE": 25.3}}}}, "the lowest form, in r²SCAN": {"form": "The guest lies 1.66 Å from the nearest site, which is one of Nb.", "guest's nearest atoms' distances, Å": {"Nb": [2.06, 2.06, 2.24, 2.24, 2.24, 2.24]}, "guest's Bader charge, e": -1.71, "guest's Bader volume, Å³": 9.7, "quanta of the guest's vibrations, meV": [55, 55, 85], "relaxation volume, Å³": 7.3, "strain energy of the fixed cell, eV": 0.01, "atoms around the guest (x y z from it, Å)": "Nb -2.06 0.00 0.00; Nb 2.06 0.00 0.00; Nb 0.00 -1.58 -1.58; Nb 0.00 1.58 -1.58; Nb 0.00 -1.58 1.58; Nb 0.00 1.58 1.58; Nb 1.69 0.00 -3.31; Nb 1.69 -3.31 0.00"}, "the highest saddle for travel in all three dimensions, in r²SCAN": {"on a hop in which": "the guest moves 1.66 Å", "form": "The guest lies 1.86 Å from the nearest site, which is one of Nb.", "guest's nearest atoms' distances, Å": {"Nb": [2.05, 2.05, 2.05, 2.05]}, "guest's Bader charge, e": -1.59, "guest's Bader volume, Å³": 10.4, "quanta of the guest's vibrations across the path, meV": [66, 66], "relaxation volume, Å³": 9.8, "strain energy of the fixed cell, eV": 0.03, "atoms around the guest (x y z from it, Å)": "Nb -1.85 -0.87 0.00; Nb 0.00 0.87 -1.85; Nb 1.85 -0.87 0.00; Nb 0.00 0.87 1.85; Nb 0.00 -2.49 -1.70; Nb 0.00 -2.49 1.70; Nb -1.70 2.49 0.00; Nb 1.70 2.49 0.00"}, "path": {"about": "These hops can be repeated without end, with any steps between forms that differ by under 0.35 Å, which are taken to have no barrier and aren't listed. Energies here are r²SCAN's with the quicker settings, which can be 0.1 eV or more off, over form A, which is the lowest. A form with no energy wasn't fully relaxed in DFT, and its shape may be a learned potential's.", "forms": {"A": {"energy, eV": 0.0, "form": "The guest lies 1.66 Å from the nearest site, which is one of Nb.", "guest's nearest atoms' distances, Å": {"Nb": [2.06, 2.06, 2.24, 2.24, 2.24, 2.24]}}}, "hops": [{"from": "A", "to": "A", "in which": "the guest moves 1.66 Å", "top, eV": 1.42}]}, "run_times": ["a perfect crystal, relaxed in r²SCAN in VASP, 3 runs (1 atoms): 56 to 108 s each on 32 vCPUs (AMD EPYC).", "a perfect crystal, relaxed in PBEsol in VASP, 2 runs (1 atoms): 35 to 43 s each on 32 vCPUs (AMD EPYC, Intel Xeon).", "a perfect crystal, relaxed in RPBE in VASP, 2 runs (1 atoms): 41 to 53 s each on 32 vCPUs (AMD EPYC).", "a perfect crystal, relaxed in r²SCAN+rVV10 in VASP, 2 runs (1 atoms): 99 to 102 s each on 32 vCPUs (AMD EPYC).", "a reference gas, relaxed in r²SCAN in VASP, with its vibrations, 3 runs (2 to 4 atoms): 197 to 542 s each on 16 vCPUs (AMD EPYC).", "a reference gas, relaxed in PBEsol in VASP, with its vibrations, 3 runs (2 to 4 atoms): 131 to 211 s each on 16 vCPUs (AMD EPYC).", "a reference gas, relaxed in RPBE in VASP, with its vibrations, 3 runs (2 to 4 atoms): 90 to 210 s each on 16 vCPUs (AMD EPYC).", "a reference gas, relaxed in r²SCAN+rVV10 in VASP, with its vibrations, 3 runs (2 to 4 atoms): 550 to 1,448 s each on 16 vCPUs (AMD EPYC).", "single points in r²SCAN and r²SCAN+rVV10 in VASP, with Bader charges by critic2, and r²SCAN's levels on the fine mesh, 3 runs (108 to 109 atoms): 10,811 to 13,766 s each on 32 vCPUs (AMD EPYC).", "a PBEsol single point in VASP, on the coarse mesh, 3 runs (108 to 109 atoms): 1,514 to 2,879 s each on 16 vCPUs (AMD EPYC, Intel Xeon).", "a RPBE single point in VASP, on the coarse mesh, 3 runs (108 to 109 atoms): 1,798 to 2,398 s each on 16 vCPUs (AMD EPYC, Intel Xeon).", "a search for forms and paths with the learned potential PET-OMat-S 1.0, which only proposes structures (109 atoms): 342 s on 8 vCPUs (AMD EPYC).", "a search for forms and paths with the learned potential PET-MAD-S 1.6, which only proposes structures (109 atoms): 595 s on 8 vCPUs (AMD EPYC).", "the choice of the next runs, with any further paths from the learned potential PET-OMat-S 1.0, 3 runs: 2 to 3 s each on 4 vCPUs (AMD EPYC, Intel Xeon).", "a r²SCAN single point in VASP, to screen a proposed structure, 2 runs (109 atoms): 7,100 to 10,171 s each on 16 vCPUs (AMD EPYC, Intel Xeon).", "a r²SCAN relaxation in VASP, with the guest's force constants (109 atoms): 7,093 s on 32 vCPUs (AMD EPYC).", "a r²SCAN search for a saddle in VASP, with the guest's force constants and a descent to its ends (109 atoms): 10,889 s on 32 vCPUs (Intel Xeon).", "PBEsol single points in VASP, with and without spin, 2 runs (109 atoms): 3,705 to 5,950 s each on 16 vCPUs (AMD EPYC, Intel Xeon)."]}